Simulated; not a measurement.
{"material": "amorphous Si₅₉Al₄₁ oxynitride with 22% N", "family": "silicate, aluminate and oxynitride glasses", "design": {"Al": 41, "Mg": 0, "Sr": 0, "La": 0, "Y": 0, "Sc": 0, "Ta": 0, "Ti": 0, "nitrogen": 22}, "nominal_atomic_percent": {"Si": 22.54, "Al": 15.67, "O": 48.2, "N": 13.59}, "method": "One small cell of this glass, which a learned potential quenched from the melt. r²SCAN in the DFT code relaxed the atoms without spin, in a cell whose volume the potential had set, and HSE06 was run on the result. A gap lies between a cell's highest filled and lowest empty levels at Γ, so tail and defect states count. The formation energy is from the elements' crystals and O₂ and N₂ molecules, with no correction. The quench is many orders of magnitude faster than any real melt's, and the glass has no hydrogen or pores, so a deposited film may be denser or lighter. This composition may crystallise, unmix or lose nitrogen when it is really melted.", "check_against_measurements": "None of these values has been checked against measurements.", "atoms_in_the_cell": {"Al": 11, "N": 11, "O": 38, "Si": 19}, "shows_crystalline_order": false, "formation_energy_ev_per_atom": -2.491, "r2scan_gap_ev": 3.839, "hse06_gap_ev": 4.766, "relaxation": {"converged": true, "steps": 6, "energy_change_ev": -0.118, "largest_force_left_ev_per_angstrom": 0.055}, "structure_from_the_learned_potential": {"cubic_cell_side_angstrom": 10.027, "positions_angstrom": {"Al": [[5.641, 5.369, 7.826], [2.438, 8.153, 0.452], [3.238, 5.379, 1.328], [2.84, 4.997, 6.152], [1.114, 5.06, 8.563], [5.29, 6.558, 5.307], [9.648, 9.002, 4.085], [5.141, 8.935, 8.656], [1.537, 6.977, 3.523], [2.143, 9.731, 5.515], [9.827, 1.855, 4.24]], "N": [[3.195, 4.07, 2.542], [9.605, 4.167, 9.004], [7.401, 6.745, 1.498], [3.808, 3.548, 4.982], [8.51, 9.549, 5.574], [7.234, 1.15, 1.922], [4.15, 6.242, 6.798], [1.891, 5.511, 4.606], [4.782, 3.818, 8.547], [6.37, 6.357, 9.201], [6.175, 9.069, 0.176]], "O": [[2.581, 9.824, 0.836], [5.369, 1.937, 6.748], [8.474, 8.003, 9.185], [3.596, 7.734, 9.044], [2.708, 8.652, 6.721], [2.218, 3.923, 7.542], [9.673, 0.48, 3.025], [6.015, 3.542, 3.025], [6.527, 1.568, 9.239], [2.439, 6.95, 1.853], [8.182, 2.388, 4.117], [4.105, 0.306, 8.716], [6.214, 7.973, 4.961], [9.45, 2.543, 1.242], [7.379, 4.134, 0.638], [3.34, 0.867, 5.268], [0.907, 7.988, 9.741], [2.702, 2.253, 9.64], [1.393, 8.617, 4.318], [9.341, 0.031, 0.463], [5.636, 1.44, 4.26], [8.145, 5.585, 3.996], [9.025, 4.539, 6.353], [10.0, 9.747, 7.95], [6.472, 5.403, 6.12], [8.322, 7.107, 6.225], [9.551, 5.141, 1.686], [4.724, 1.24, 1.058], [0.624, 0.811, 5.582], [2.464, 4.866, 9.799], [1.646, 6.377, 7.563], [6.335, 8.776, 7.363], [8.987, 1.991, 7.157], [1.041, 2.933, 3.916], [7.138, 3.635, 7.864], [4.874, 5.805, 3.842], [4.951, 5.332, 1.169], [9.702, 7.407, 3.099]], "Si": [[4.63, 4.258, 3.477], [2.979, 7.318, 7.527], [5.89, 2.589, 8.141], [6.447, 5.488, 0.666], [6.198, 0.7, 0.602], [8.747, 3.541, 7.633], [9.403, 0.487, 6.672], [2.228, 3.976, 3.904], [7.141, 7.677, 0.007], [7.289, 8.434, 6.086], [9.013, 3.992, 0.611], [4.51, 1.934, 5.349], [8.635, 6.217, 2.556], [8.921, 1.05, 1.62], [3.171, 3.599, 8.891], [8.051, 5.629, 5.629], [9.737, 8.961, 9.356], [6.784, 2.12, 3.337], [3.474, 0.878, 0.063]]}}, "structure_relaxed_by_dft": {"cubic_cell_side_angstrom": 10.027, "positions_angstrom": {"Al": [[5.621, 5.396, 7.826], [2.458, 8.184, 0.467], [3.237, 5.365, 1.323], [2.932, 4.939, 6.078], [1.107, 5.086, 8.542], [5.298, 6.556, 5.286], [9.664, 9.003, 4.096], [5.136, 8.978, 8.639], [1.54, 6.952, 3.52], [2.168, 9.721, 5.5], [9.814, 1.847, 4.241]], "N": [[3.178, 4.029, 2.51], [9.61, 4.169, 9.013], [7.383, 6.721, 1.502], [3.809, 3.533, 4.947], [8.492, 9.549, 5.568], [7.232, 1.162, 1.92], [4.127, 6.244, 6.782], [1.895, 5.48, 4.593], [4.788, 3.821, 8.533], [6.341, 6.354, 9.219], [6.152, 9.075, 0.172]], "O": [[2.613, 9.851, 0.838], [5.386, 1.944, 6.734], [8.472, 7.97, 9.225], [3.594, 7.776, 9.035], [2.733, 8.65, 6.707], [2.227, 3.965, 7.52], [9.674, 0.477, 3.015], [6.028, 3.54, 3.047], [6.528, 1.551, 9.226], [2.451, 6.939, 1.847], [8.175, 2.381, 4.121], [4.112, 0.355, 8.704], [6.234, 7.961, 4.946], [9.463, 2.551, 1.252], [7.385, 4.13, 0.635], [3.344, 0.873, 5.276], [0.894, 8.029, 9.832], [2.694, 2.28, 9.634], [1.408, 8.602, 4.304], [9.295, 0.053, 0.444], [5.64, 1.405, 4.257], [8.154, 5.59, 4.023], [9.026, 4.532, 6.365], [9.985, 9.712, 7.956], [6.469, 5.407, 6.13], [8.329, 7.108, 6.259], [9.544, 5.134, 1.719], [4.732, 1.294, 1.043], [0.621, 0.767, 5.568], [2.478, 4.884, 9.774], [1.577, 6.478, 7.65], [6.331, 8.764, 7.367], [9.037, 1.986, 7.15], [1.041, 2.91, 3.934], [7.155, 3.608, 7.862], [4.851, 5.803, 3.833], [4.955, 5.282, 1.204], [9.691, 7.416, 3.094]], "Si": [[4.628, 4.264, 3.426], [2.955, 7.319, 7.539], [5.895, 2.58, 8.137], [6.437, 5.475, 0.668], [6.189, 0.706, 0.606], [8.753, 3.528, 7.639], [9.413, 0.464, 6.67], [2.228, 3.942, 3.884], [7.115, 7.678, 0.023], [7.278, 8.422, 6.091], [9.014, 3.997, 0.625], [4.525, 1.924, 5.338], [8.612, 6.226, 2.571], [8.915, 1.063, 1.619], [3.175, 3.613, 8.874], [8.053, 5.636, 5.653], [9.718, 8.953, 9.375], [6.777, 2.108, 3.342], [3.486, 0.914, 0.056]]}}, "run_times": ["a learned potential's quench at 7 K/ps in LAMMPS, 4 melts to a run, 4 runs (398 to 403 atoms): 2,963 to 3,279 s each on 4 vCPUs (Intel Xeon).", "a learned potential's quench of 6 small cells in LAMMPS (81 atoms): 175 s on 4 vCPUs (Intel Xeon).", "r²SCAN relaxation, 6 runs (79 to 81 atoms): 22 to 72 s each on 16 vCPUs (AMD EPYC, Intel Xeon).", "r²SCAN single point, 6 runs (79 to 81 atoms): 5 to 12 s each on 16 vCPUs (AMD EPYC, Intel Xeon).", "HSE06 single point, 6 runs (79 to 81 atoms): 13 to 32 s each on 16 vCPUs (Intel Xeon)."]}